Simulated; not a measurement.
{"property": "segregation of a dopant, solute or vacancy to a planar fault", "host": "Ge", "host_structure": "diamond-cubic", "fault": "extrinsic stacking fault on (1 1 1)", "guest": "interstitial K, at a charge of +1", "series": ["Interstitials at the extrinsic stacking fault on (1 1 1) in diamond-cubic Ge"], "definition": "A segregation energy is that of the cell with the guest at a site, less that with it at the reference, 10.3 Å from the fault's middle. A negative one means that the fault binds the guest. The cell has a uniform background of opposite charge, and no free carriers. The record is for this charge alone, which needn't be the stable one.", "method": "r²SCAN in VASP 6.6.1, with plane waves and PAW, in a fixed periodic cell of 168 sites, in which the faults lie 23 Å apart and the guest 13.9 Å from its images. The learned potential PET-MAD, which knows no charge, relaxed 16 starts, in the empty spheres and bonds near the fault and far from it. r²SCAN relaxed every atom from 11 starts, among them the potential's lowest forms, shaken and without symmetry. It took the PAW files Ge and K_sv, and our own optimiser moved the atoms. Any Bader charges are critic2's, on VASP's grid, and any moments are within the PAW spheres. The plane waves had a cutoff of 350 eV, with Gaussian smearing of 0.01 eV, and energies are taken to zero width. The k-mesh was 2×2×1, shifted off Γ. Each final structure was run with and without spin, unless it had closed shells and a gap of over 0.4 eV, and the lower state kept. HSE06 and PBEsol repeated the main sites as single points on r²SCAN's structures, at 350 and 350 eV. The structures were scaled by 1.004 for PBEsol, which brings the pure host to that functional's own volume. HSE06 began from r²SCAN's spin, at the one k-point (¼, ¼, ¼) and with a coarser grid for the orbitals, and its energies add r²SCAN's change from those to its own mesh and grid. There is no spin–orbit coupling, and no vibration or temperature. Neighbours are listed out to 3.00 Å, or to 1.22 times the nearest one's distance if that is more. The clean fault's and the perfect crystal's values are from smaller cells, with their own meshes and cutoffs. VASP's warning BRMIX is harmless where it comes from starting a charged cell with neutral atoms' densities.", "known_errors": "No segregation energy has been checked against a measurement. Wider or longer cells moved ten guests' energies by 0.003 eV (3%) on average, and at most by 0.019. A search with about three times the starts, and harder shakes, changed one of 32 cases drawn at random by over 0.01 eV: an interstitial H, by 0.08. None of those guests had a lone pair. Any checks and tests that are quoted were made in another program, our DFT code, on like cells. On 33 cases in semiconductors, the two programs' segregation energies differed on average by 0.005 eV (2%) in r²SCAN and 0.004 (2%) in HSE06, and at most by 0.04 of 1.5 eV.", "segregation_energy_on_the_lowest_site_found_in_or_beside_the_fault_eV": {"r2SCAN": -1.287, "HSE06": -1.267, "PBEsol": -1.16}, "agreement": "The methods agree on the sign. They span 0.127, or 10% of their mean size.", "sites": [{"height_ang": -0.41, "segregation_energy_eV": {"r2SCAN": -0.025, "HSE06": -0.021, "PBEsol": -0.022}, "r2SCAN": {"neighbours_ang": "4 Ge at 2.697, 6 Ge at 2.947", "bader_charge_e": 0.6, "gap_on_a_mesh_that_misses_the_band_edges_eV": 0.84}}, {"height_ang": -3.29, "segregation_energy_eV": {"r2SCAN": -1.287, "HSE06": -1.267, "PBEsol": -1.16}, "r2SCAN": {"neighbours_ang": "6 Ge at 2.809, 6 Ge at 3.143", "bader_charge_e": 0.6, "gap_on_a_mesh_that_misses_the_band_edges_eV": 0.85}}, {"height_ang": -6.17, "segregation_energy_eV": {"r2SCAN": -0.024}, "r2SCAN": {"neighbours_ang": "4 Ge at 2.696, 3 Ge at 2.945, 3 Ge at 2.952", "bader_charge_e": 0.6, "gap_on_a_mesh_that_misses_the_band_edges_eV": 0.84}}, {"height_ang": -10.27, "role": "the reference", "stands_at_eV": 0.0, "r2SCAN": {"neighbours_ang": "4 Ge at 2.695, 4 Ge at 2.946, 2 Ge at 2.950", "bader_charge_e": 0.6, "gap_on_a_mesh_that_misses_the_band_edges_eV": 0.83}}], "clean_fault_r2SCAN": {"energy_mJ_per_m2": 71.8, "expansion_along_the_normal_ang": 0.043, "volume_for_each_site_ang3": 22.95}, "perfect_crystal_r2SCAN": {"space_group": "Fd-3m (227)", "unstrained_cell_to_which_the_indices_refer": {"a_ang": 5.68, "b_ang": 5.68, "c_ang": 5.68, "alpha": 90.0, "beta": 90.0, "gamma": 90.0}, "bulk_modulus_at_fixed_shape_and_sites_GPa": 73, "unstrained_gap_on_its_own_denser_mesh_eV": 0.37}, "structures_r2SCAN": {"about": "The atoms are those nearest the guest, in Å from it, with z along the fault's normal.", "cell_ang": [[12.049, -6.957, 0.0], [0.0, 13.913, 0.0], [0.0, 0.0, 22.998]], "at_a_height_of_-3.29_ang": ["K 0.000 0.000 0.000", "Ge -2.157 1.245 1.298", "Ge 2.156 1.244 1.298", "Ge 0.000 -2.491 1.298", "Ge -2.156 1.245 -1.302", "Ge 2.156 1.244 -1.302", "Ge 0.001 -2.491 -1.301", "Ge -0.001 2.352 2.082", "Ge -2.038 -1.177 2.082", "Ge 2.037 -1.178 2.082", "Ge -2.037 -1.177 -2.086", "Ge 2.036 -1.177 -2.087", "Ge -0.001 2.351 -2.088"], "at_the_reference": ["K 0.000 0.000 0.000", "Ge 0.001 -2.538 -0.904", "Ge 0.000 0.001 2.695", "Ge -2.199 1.271 -0.905", "Ge 2.199 1.271 -0.904", "Ge 2.082 1.203 1.699", "Ge -0.002 -2.405 1.699", "Ge -2.085 1.203 1.699", "Ge 2.079 -1.200 -1.712", "Ge -2.080 -1.200 -1.712", "Ge 0.000 2.403 -1.712"]}, "run_times": ["r²SCAN relaxation of the perfect crystal, in VASP (2 atoms): 169 s on 16 vCPUs (AMD EPYC).", "r²SCAN relaxation of a fault, with single points of it and of the perfect crystal, in VASP (14 atoms): 325 s on 32 vCPUs (AMD EPYC).", "a search of a guest's sites and forms on the learned potential PET-MAD (168 atoms): 180 s on 16 vCPUs (AMD EPYC).", "r²SCAN runs of the wide cell without a guest, in VASP, 2 runs (168 atoms): 491 to 1,621 s each on 32 vCPUs (AMD EPYC).", "r²SCAN relaxation and single point of a guest at one site, in VASP, 11 runs (169 atoms): 847 to 4,246 s each on 32 vCPUs (AMD EPYC).", "HSE06 single points on r²SCAN's structures, in VASP, 3 runs (169 atoms): 1,941 to 3,819 s each on 32 vCPUs (AMD EPYC, Intel Xeon).", "PBEsol search for the perfect crystal's volume, in VASP (2 atoms): 15 s on 16 vCPUs (AMD EPYC).", "PBEsol single points on r²SCAN's structures, in VASP, 3 runs (169 atoms): 208 to 252 s each on 32 vCPUs (AMD EPYC)."]}